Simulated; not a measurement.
{"material": "amorphous Si₆₄Al₃₁Y₅ oxynitride with 17% N", "family": "silicate, aluminate and oxynitride glasses", "design": {"Al": 31, "Mg": 0, "Sr": 0, "La": 0, "Y": 5, "Sc": 0, "Ta": 0, "Ti": 0, "nitrogen": 17}, "nominal_atomic_percent": {"Si": 23.9, "Al": 11.58, "Y": 1.87, "O": 52.0, "N": 10.65}, "method": "One small cell of this glass, which a learned potential quenched from the melt. r²SCAN in the DFT code relaxed the atoms without spin, in a cell whose volume the potential had set, and HSE06 was run on the result. A gap lies between a cell's highest filled and lowest empty levels at Γ, so tail and defect states count. The formation energy is from the elements' crystals and O₂ and N₂ molecules, with no correction. The quench is many orders of magnitude faster than any real melt's, and the glass has no hydrogen or pores, so a deposited film may be denser or lighter. This composition may crystallise, unmix or lose nitrogen when it is really melted.", "check_against_measurements": "None of these values has been checked against measurements.", "atoms_in_the_cell": {"Al": 9, "N": 9, "O": 41, "Si": 19, "Y": 2}, "shows_crystalline_order": false, "formation_energy_ev_per_atom": -2.652, "r2scan_gap_ev": 3.788, "hse06_gap_ev": 4.726, "relaxation": {"converged": true, "steps": 7, "energy_change_ev": -0.113, "largest_force_left_ev_per_angstrom": 0.055}, "structure_from_the_learned_potential": {"cubic_cell_side_angstrom": 10.154, "positions_angstrom": {"Al": [[3.077, 3.007, 2.043], [1.585, 9.921, 8.786], [10.057, 5.938, 2.406], [8.219, 5.897, 8.041], [0.201, 2.615, 2.141], [0.424, 7.612, 6.825], [4.122, 5.948, 2.841], [6.44, 1.338, 10.112], [2.735, 4.415, 7.447]], "N": [[3.037, 5.615, 4.249], [1.887, 4.636, 9.17], [4.675, 7.664, 5.48], [8.363, 6.588, 1.857], [1.967, 9.246, 0.381], [1.655, 7.773, 5.456], [0.204, 5.225, 4.14], [3.602, 5.999, 7.022], [5.288, 10.093, 4.032]], "O": [[0.182, 4.322, 1.291], [2.837, 0.444, 7.84], [5.066, 8.099, 8.237], [6.297, 2.957, 9.534], [9.316, 1.1, 5.725], [9.2, 4.752, 8.947], [4.568, 5.006, 9.457], [6.617, 6.33, 7.301], [3.011, 6.938, 0.025], [1.783, 3.38, 3.255], [0.133, 0.591, 8.968], [0.478, 6.53, 0.271], [3.216, 4.941, 1.603], [5.182, 0.972, 6.571], [3.818, 2.77, 0.426], [4.279, 7.763, 2.721], [4.048, 2.855, 8.014], [1.7, 9.684, 3.251], [9.204, 9.051, 0.651], [5.124, 0.521, 9.129], [9.387, 6.168, 6.613], [5.818, 5.566, 2.684], [3.833, 0.099, 1.789], [4.341, 2.337, 3.051], [6.207, 0.964, 1.614], [9.297, 8.834, 6.984], [8.34, 7.261, 9.158], [7.774, 0.513, 9.351], [9.349, 1.608, 1.066], [8.724, 3.722, 5.835], [0.906, 7.36, 2.704], [7.016, 1.929, 4.875], [6.725, 7.885, 3.621], [6.651, 8.343, 0.434], [9.284, 2.536, 3.512], [1.855, 3.955, 6.01], [1.264, 8.077, 8.405], [9.616, 8.93, 4.423], [7.25, 9.686, 5.899], [1.755, 1.637, 1.647], [7.806, 5.713, 4.417]], "Si": [[3.128, 6.777, 5.505], [6.141, 0.646, 5.311], [1.737, 4.506, 4.457], [9.23, 0.442, 0.003], [0.333, 4.904, 9.875], [0.979, 8.369, 3.954], [5.061, 6.92, 7.074], [4.257, 1.155, 7.862], [8.92, 9.697, 5.667], [7.157, 6.396, 3.075], [4.776, 3.394, 9.473], [4.996, 0.94, 2.658], [9.104, 5.196, 5.223], [2.176, 0.061, 1.795], [8.608, 2.358, 4.93], [8.165, 7.748, 0.612], [3.119, 5.291, 10.152], [1.539, 7.689, 10.013], [5.215, 8.35, 3.99]], "Y": [[7.118, 8.88, 8.178], [4.562, 8.645, 0.322]]}}, "structure_relaxed_by_dft": {"cubic_cell_side_angstrom": 10.154, "positions_angstrom": {"Al": [[3.073, 2.991, 2.057], [1.585, 9.92, 8.797], [10.059, 5.956, 2.392], [8.22, 5.881, 8.04], [0.186, 2.615, 2.162], [0.43, 7.614, 6.818], [4.13, 5.934, 2.853], [6.464, 1.365, 10.133], [2.708, 4.412, 7.431]], "N": [[3.039, 5.595, 4.246], [1.881, 4.629, 9.173], [4.684, 7.61, 5.447], [8.361, 6.605, 1.87], [1.971, 9.248, 0.392], [1.662, 7.743, 5.45], [0.193, 5.241, 4.124], [3.595, 5.983, 7.005], [5.287, 10.094, 4.032]], "O": [[0.17, 4.317, 1.286], [2.846, 0.423, 7.849], [5.066, 8.098, 8.215], [6.308, 2.978, 9.539], [9.317, 1.108, 5.688], [9.195, 4.736, 8.951], [4.562, 4.981, 9.444], [6.624, 6.334, 7.312], [3.033, 6.945, 10.148], [1.764, 3.385, 3.244], [0.144, 0.606, 8.979], [0.492, 6.516, 0.281], [3.226, 4.945, 1.592], [5.204, 0.918, 6.596], [3.841, 2.749, 0.457], [4.267, 7.763, 2.723], [4.056, 2.824, 8.03], [1.72, 9.675, 3.271], [9.183, 9.066, 0.653], [5.124, 0.531, 9.172], [9.395, 6.173, 6.621], [5.826, 5.59, 2.665], [3.839, 0.106, 1.789], [4.333, 2.342, 3.082], [6.208, 0.966, 1.624], [9.323, 8.862, 6.971], [8.355, 7.26, 9.155], [7.776, 0.52, 9.354], [9.328, 1.617, 1.07], [8.706, 3.745, 5.832], [0.921, 7.371, 2.68], [7.001, 1.942, 4.884], [6.719, 7.914, 3.581], [6.65, 8.33, 0.404], [9.247, 2.573, 3.512], [1.8, 3.989, 6.01], [1.25, 8.08, 8.423], [9.624, 8.913, 4.406], [7.268, 9.675, 5.871], [1.742, 1.623, 1.659], [7.788, 5.752, 4.436]], "Si": [[3.136, 6.755, 5.488], [6.148, 0.643, 5.311], [1.72, 4.518, 4.444], [9.224, 0.453, 0.007], [0.328, 4.889, 9.877], [0.984, 8.356, 3.948], [5.059, 6.907, 7.06], [4.264, 1.131, 7.884], [8.938, 9.702, 5.64], [7.152, 6.414, 3.084], [4.776, 3.369, 9.487], [4.992, 0.955, 2.67], [9.097, 5.213, 5.206], [2.185, 0.058, 1.819], [8.596, 2.38, 4.932], [8.172, 7.75, 0.621], [3.125, 5.29, 10.146], [1.545, 7.687, 10.031], [5.211, 8.352, 3.98]], "Y": [[7.13, 8.869, 8.18], [4.568, 8.663, 0.329]]}}, "run_times": ["a learned potential's quench at 7 K/ps in LAMMPS, 4 melts to a run, 4 runs (399 atoms): 4,150 to 4,277 s each on 4 vCPUs (AMD EPYC).", "a learned potential's quench of 6 small cells in LAMMPS (78 atoms): 184 s on 4 vCPUs (AMD EPYC).", "r²SCAN relaxation, 6 runs (78 to 80 atoms): 23 to 63 s each on 16 vCPUs (Intel Xeon).", "r²SCAN single point, 6 runs (78 to 80 atoms): 7 to 18 s each on 16 vCPUs (Intel Xeon).", "HSE06 single point, 6 runs (78 to 80 atoms): 19 to 29 s each on 16 vCPUs (Intel Xeon)."]}